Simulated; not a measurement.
{"material": "R3m MoS₂(0001) on P6₃/mmc Na₃P(0001)", "family": "junctions of semiconductors and insulators", "design": {"substrate": "Na3P", "film": "MoS2 R3m", "fit": 1}, "method": "One abrupt interface between two stoichiometric slabs in vacuum, at 0 K, with the film strained to the substrate. Each crystal was relaxed beforehand in r²SCAN+rVV10 in VASP. The learned potential PET-MAD ranked its faces and endings, and with D3 chose the arrangement, and but for a ferromagnet set the film's thinning and inner displacements and each slab's far face, which DFT holds as they are. r²SCAN+rVV10 in our DFT code (PAW, 480 eV, dipole correction) relaxed up to 6 Å on each side of the interface, and the same atoms of each slab alone, for up to three pairs of endings. The values are those of the pair with the highest work of separation less what its two cuts cost in the potential. Band edges are those of the unstrained bulk crystals in HSE06, plus any spin–orbit shift from r²SCAN in VASP, lined up by the atoms' potentials in each slab's middle, and followed to the interface along any field there.", "check_against_measurements": {"summary": "The valence offsets were compared with published measurements on 103 pairs, whatever face was measured, and the conduction offsets on 40, many of them derived from measured gaps. They were 0.91 and 0.93 eV off (root mean square). Half of the valence offsets were within 0.38 eV, but 19 missed by over 1 eV, and the worst by 3.9 eV. Sorted afterwards, those with a face that is said to be made neutral by a partly filled plane, or with a warning of a field, did no better than predicting no change, and those with a gap of over 6 eV were about 1.2 eV off. The work and the dipole are unchecked. About a fifth of the library was added after this comparison: most of its magnets, ordered alloys and semimetals, every crystal of over 24 atoms, and those with Pr, Nd or a noble gas.", "properties": {"valence offset": {"bar": "missed, with a mean error in a change of 0.92 eV, against a bar of 0.35 and 1.76 for predicting no change", "least_change_taken_as_resolved": "0.95 eV"}, "conduction offset": {"bar": "missed, with a mean error in a change of 0.70 eV, against a bar of 0.35 and 1.42 for predicting no change", "least_change_taken_as_resolved": "0.95 eV"}}}, "known_limit": "Our DFT code often warns that a k-mesh, which is shifted off Γ, lacks the crystal's symmetry. For 107 bulk crystals with that warning, the HSE06 gaps were within 0.1 eV of VASP's. Its effect on the slabs is untested.", "warnings": ["Nothing tests whether the two crystals would react, or whether this interface could be grown. Other faces, endings or oxygen contents can give very different values."], "caution": "Some of these results are doubtful; see the notes after them.", "substrate": {"formula": "Na3P", "space_group": "P6_3/mmc", "lattice_lengths_A": [4.899, 4.899, 8.735], "face": "(0001)", "cells_in_the_ending": 1, "outer_planes_before_relaxing": "Na, NaP at 1.5 Å, Na at 2.9 Å", "hse06_gap_eV": 1.16, "spin_orbit_coupling_included": false, "bare_ionisation_energy_eV": 2.96, "bare_electron_affinity_eV": 1.81}, "film": {"formula": "MoS2", "space_group": "R3m", "lattice_lengths_A": [3.178, 3.178, 18.608], "face": "(0001)", "cells_in_the_ending": 1, "outer_planes_before_relaxing": "S, Mo at 1.6 Å", "hse06_gap_eV": 1.41, "spin_orbit_coupling_included": true, "bare_ionisation_energy_eV": 5.78, "bare_electron_affinity_eV": 4.37}, "fit": "7 cells of MoS₂(0001) on 3 of Na₃P(0001), with [5-4-10] along [1-100], in 62.4 Å² and 156 atoms; the film is strained by +0.9% and +0.9% in the plane and −0.1% along its normal", "values": {"valence_offset_eV": -0.71, "conduction_offset_eV": -0.46, "work_of_separation_J_per_m2": 0.49, "shortest_distance_across_A": 2.8, "interface_dipole_eV": 2.1, "alignment": "staggered (type II), with the lower conduction edge in MoS₂ and the higher valence edge in Na₃P"}, "standard_errors": {}, "definitions": {"valence_offset_eV": "The film's valence edge less the substrate's.", "conduction_offset_eV": "The film's conduction edge less the substrate's.", "work_of_separation_J_per_m2": "The energy to part the interface into two relaxed slabs, with the film still strained.", "shortest_distance_across_A": "The shortest distance between an atom of the substrate and one of the film.", "interface_dipole_eV": "How far joining raises the film's levels against the substrate's, from where a common vacuum level puts them."}, "search": ["the learned potential PET-MAD, with D3's dispersion, relaxed 32 placings, and has a work of separation of 0.73 J/m² for this one", "Na₃P ends, before relaxing and in one cell of its face, in Na, NaP at 1.5 Å, Na at 2.9 Å", "MoS₂ ends, before relaxing and in one cell of its face, in S, Mo at 1.6 Å"], "other_endings": [], "bonding": "shortest distance across 2.80 Å (S–Na, the film's atom first); contacts within 1.17 times their covalent radii and 0.7 Å of both atoms' shortest: S–Na 14.4 per nm² at 2.80–3.16 Å", "structure": {"cell_A": [[0.0, 8.485, 0.0], [-7.349, -4.243, 0.0], [0.0, 0.0, 64.0]], "symbols": "Na Na P Na Na Na P Na Na Na P Na Na Na P Na Na Na P Na Na Na P Na Na Na P Na Na Na P Na Na Na P Na Na Na P Na Na Na P Na Na Na P Na Na Na P Na Na Na P Na Na Na P Na Na Na P Na Na Na P Na Na Na P Na S Mo S S Mo S S Mo S S Mo S S Mo S S Mo S S Mo S S Mo S S Mo S S Mo S S Mo S S Mo S S Mo S S Mo S S Mo S S Mo S S Mo S S Mo S S Mo S S Mo S S Mo S S Mo S S Mo S S Mo S S Mo S S Mo S S Mo S S Mo S", "substrate_atoms": 72, "positions_from_the_learned_potential_A": [[-2.45, 1.42, 7.66], [-4.9, 0.0, 9.14], [-4.9, 2.83, 9.07], [-2.46, 1.41, 10.59], [-4.91, 2.83, 11.98], [-4.9, -0.0, 13.45], [-2.45, 1.41, 13.45], [-4.9, 2.83, 14.92], [-2.45, 1.41, 16.35], [-4.9, -0.0, 17.82], [-4.9, 2.83, 17.82], [-2.45, 1.41, 19.29], [-4.9, 2.83, 20.71], [-4.9, -0.0, 22.18], [-2.45, 1.41, 22.18], [-4.9, 2.83, 23.66], [-2.45, 1.41, 25.08], [-4.9, -0.0, 26.55], [-4.9, 2.83, 26.55], [-2.39, 1.45, 28.01], [-5.06, 2.56, 29.58], [-4.9, -0.05, 31.8], [-2.5, 1.46, 30.81], [-4.34, 3.27, 32.48], [-4.9, -2.82, 7.66], [-7.35, 4.24, 9.14], [-0.0, 2.83, 9.07], [-4.91, -2.83, 10.59], [-0.01, 2.83, 11.98], [0.0, 0.0, 13.45], [-4.9, -2.83, 13.45], [0.0, 2.83, 14.92], [-4.9, -2.83, 16.35], [0.0, 0.0, 17.82], [0.0, 2.83, 17.82], [-4.9, -2.83, 19.29], [0.0, 2.83, 20.71], [0.0, 0.0, 22.18], [-4.9, -2.83, 22.18], [0.0, 2.83, 23.66], [-4.9, -2.83, 25.08], [0.0, 0.0, 26.55], [0.0, 2.83, 26.55], [-4.88, 5.55, 28.01], [-7.04, -1.45, 29.6], [-0.01, 8.45, 31.39], [-4.81, 5.59, 30.81], [-0.75, 3.07, 32.48], [-7.35, 1.42, 7.66], [-2.45, 4.24, 9.14], [-2.45, -1.41, 9.07], [-0.01, 5.65, 10.59], [-2.46, -1.41, 11.98], [-2.45, 4.24, 13.45], [0.0, 5.66, 13.45], [-2.45, 7.07, 14.92], [0.0, 5.66, 16.35], [-2.45, 4.24, 17.82], [-2.45, 7.07, 17.82], [0.0, 5.66, 19.29], [-2.45, 7.07, 20.71], [-2.45, 4.24, 22.18], [0.0, 5.66, 22.18], [-2.45, 7.07, 23.66], [0.0, 5.66, 25.08], [-2.45, 4.24, 26.55], [-2.45, 7.07, 26.55], [-0.08, 5.67, 28.02], [-2.6, -1.19, 29.59], [-2.45, 4.19, 30.1], [-0.06, 5.54, 30.82], [-2.33, 6.24, 32.49], [-1.4, 1.16, 56.34], [-0.0, 8.43, 54.8], [-1.4, 1.16, 53.25], [-1.05, 2.97, 50.22], [-7.0, -2.49, 48.67], [-1.05, 2.97, 47.12], [-7.0, -2.49, 44.02], [-1.4, 1.15, 42.47], [-7.0, -2.49, 40.92], [-1.4, 1.15, 37.91], [-0.0, 8.42, 36.36], [-1.4, 1.13, 34.81], [-3.5, -1.27, 56.34], [-2.1, 6.0, 54.8], [-3.5, -1.27, 53.25], [-3.15, 0.54, 50.22], [-1.75, -0.67, 48.67], [-3.15, 0.54, 47.12], [-1.75, -0.67, 44.02], [-3.5, -1.28, 42.47], [-1.75, -0.67, 40.92], [-3.5, -1.28, 37.9], [-2.1, 5.99, 36.35], [-3.51, -1.26, 34.82], [-0.35, 6.61, 56.34], [-6.3, 1.15, 54.8], [-0.35, 6.61, 53.25], [-0.0, 8.42, 50.22], [-5.95, 2.97, 48.67], [-0.0, 8.42, 47.12], [-5.95, 2.97, 44.02], [-0.35, 6.6, 42.47], [-5.95, 2.97, 40.92], [-0.35, 6.6, 37.91], [-6.31, 1.15, 36.35], [-0.35, 6.61, 34.81], [-5.6, 4.79, 56.34], [-4.2, 3.58, 54.8], [-5.6, 4.79, 53.25], [-5.25, -1.88, 50.22], [-3.85, 5.39, 48.67], [-5.25, -1.88, 47.12], [-3.85, 5.39, 44.02], [-5.6, 4.78, 42.47], [-3.85, 5.39, 40.92], [-5.6, 4.78, 37.91], [-4.2, 3.57, 36.35], [-5.61, 4.78, 34.81], [-2.45, 4.19, 56.34], [-1.05, 2.97, 54.8], [-2.45, 4.19, 53.25], [-2.1, 6.0, 50.22], [-0.7, 4.78, 48.67], [-2.1, 6.0, 47.12], [-0.7, 4.78, 44.02], [-2.45, 4.18, 42.47], [-0.7, 4.78, 40.92], [-2.45, 4.18, 37.91], [-1.05, 2.96, 36.35], [-2.45, 4.18, 34.79], [-6.65, -0.66, 56.34], [-5.25, -1.88, 54.8], [-6.65, -0.66, 53.25], [-6.3, 1.15, 50.22], [-4.9, -0.06, 48.67], [-6.3, 1.15, 47.12], [-4.9, -0.06, 44.02], [-6.65, -0.67, 42.47], [-4.9, -0.06, 40.92], [-6.65, -0.67, 37.9], [-5.25, -1.89, 36.35], [-6.63, -0.68, 34.82], [-4.55, 1.76, 56.34], [-3.15, 0.55, 54.8], [-4.55, 1.76, 53.25], [-4.2, 3.57, 50.22], [-2.8, 2.36, 48.67], [-4.2, 3.57, 47.12], [-2.8, 2.36, 44.02], [-4.55, 1.75, 42.47], [-2.8, 2.36, 40.92], [-4.55, 1.76, 37.9], [-3.15, 0.54, 36.35], [-4.56, 1.74, 34.82]], "relaxed_positions_A": [[-2.45, 1.42, 7.66], [-4.9, 0.0, 9.14], [-4.9, 2.83, 9.07], [-2.46, 1.41, 10.59], [-4.91, 2.83, 11.98], [-4.9, 0.0, 13.45], [-2.45, 1.41, 13.45], [-4.9, 2.83, 14.92], [-2.45, 1.41, 16.35], [-4.9, 0.0, 17.82], [-4.9, 2.83, 17.82], [-2.45, 1.41, 19.29], [-4.9, 2.83, 20.71], [-4.9, 0.0, 22.18], [-2.45, 1.41, 22.18], [-4.9, 2.83, 23.66], [-2.45, 1.41, 25.08], [-4.9, 0.0, 26.55], [-4.9, 2.83, 26.55], [-2.38, 1.46, 28.02], [-5.05, 2.56, 29.55], [-4.89, -0.04, 31.74], [-2.5, 1.47, 30.88], [-4.34, 3.25, 32.47], [-4.9, -2.82, 7.66], [-7.35, 4.24, 9.14], [-0.0, 2.83, 9.07], [-4.91, -2.83, 10.59], [-0.01, 2.83, 11.98], [0.0, 0.0, 13.45], [-4.9, -2.83, 13.45], [0.0, 2.83, 14.92], [-4.9, -2.83, 16.35], [0.0, 0.0, 17.82], [0.0, 2.83, 17.82], [-4.9, -2.83, 19.29], [0.0, 2.83, 20.71], [0.0, 0.0, 22.18], [-4.9, -2.83, 22.18], [0.0, 2.83, 23.66], [-4.9, -2.83, 25.08], [0.0, 0.0, 26.55], [0.0, 2.83, 26.55], [-4.89, 5.55, 28.01], [-7.05, -1.43, 29.55], [-0.0, 8.46, 31.33], [-4.81, 5.62, 30.88], [-0.71, 3.07, 32.47], [-7.35, 1.42, 7.66], [-2.45, 4.24, 9.14], [-2.45, -1.41, 9.07], [-0.01, 5.65, 10.59], [-2.46, -1.41, 11.98], [-2.45, 4.24, 13.45], [0.0, 5.66, 13.45], [-2.45, 7.07, 14.92], [0.0, 5.66, 16.35], [-2.45, 4.24, 17.82], [-2.45, 7.07, 17.82], [0.0, 5.66, 19.29], [-2.45, 7.07, 20.71], [-2.45, 4.24, 22.18], [0.0, 5.66, 22.18], [-2.45, 7.07, 23.66], [0.0, 5.66, 25.08], [-2.45, 4.24, 26.55], [-2.45, 7.07, 26.55], [-0.09, 5.68, 28.02], [-2.62, -1.17, 29.55], [-2.45, 4.21, 30.1], [-0.05, 5.55, 30.88], [-2.34, 6.29, 32.47], [-1.4, 1.16, 56.4], [-0.0, 8.43, 54.86], [-1.4, 1.16, 53.31], [-1.05, 2.97, 50.28], [-7.0, -2.49, 48.73], [-1.05, 2.97, 47.18], [-7.0, -2.49, 44.08], [-1.4, 1.15, 42.53], [-7.0, -2.49, 40.98], [-1.4, 1.15, 37.92], [-0.01, 8.42, 36.39], [-1.4, 1.14, 34.83], [-3.5, -1.27, 56.4], [-2.1, 6.0, 54.86], [-3.5, -1.27, 53.31], [-3.15, 0.54, 50.28], [-1.75, -0.67, 48.73], [-3.15, 0.54, 47.18], [-1.75, -0.67, 44.08], [-3.5, -1.28, 42.53], [-1.75, -0.67, 40.98], [-3.5, -1.28, 37.91], [-2.1, 6.0, 36.37], [-3.51, -1.26, 34.84], [-0.35, 6.61, 56.4], [-6.3, 1.15, 54.86], [-0.35, 6.61, 53.31], [-0.0, 8.42, 50.28], [-5.95, 2.97, 48.73], [0.0, 8.42, 47.18], [-5.95, 2.97, 44.08], [-0.35, 6.6, 42.53], [-5.95, 2.97, 40.98], [-0.36, 6.6, 37.92], [-6.31, 1.15, 36.38], [-0.35, 6.61, 34.83], [-5.6, 4.79, 56.4], [-4.2, 3.58, 54.86], [-5.6, 4.79, 53.31], [-5.25, -1.88, 50.28], [-3.85, 5.39, 48.73], [-5.25, -1.88, 47.18], [-3.85, 5.39, 44.08], [-5.6, 4.79, 42.53], [-3.85, 5.39, 40.98], [-5.6, 4.78, 37.92], [-4.21, 3.57, 36.37], [-5.62, 4.78, 34.83], [-2.45, 4.19, 56.4], [-1.05, 2.97, 54.86], [-2.45, 4.19, 53.31], [-2.1, 6.0, 50.28], [-0.7, 4.79, 48.73], [-2.1, 6.0, 47.18], [-0.7, 4.79, 44.08], [-2.45, 4.18, 42.53], [-0.7, 4.79, 40.98], [-2.45, 4.18, 37.9], [-1.05, 2.96, 36.37], [-2.45, 4.18, 34.81], [-6.65, -0.66, 56.4], [-5.25, -1.88, 54.86], [-6.65, -0.66, 53.31], [-6.3, 1.15, 50.28], [-4.9, -0.06, 48.73], [-6.3, 1.15, 47.18], [-4.9, -0.06, 44.08], [-6.65, -0.67, 42.53], [-4.9, -0.06, 40.98], [-6.66, -0.68, 37.91], [-5.25, -1.9, 36.38], [-6.64, -0.67, 34.84], [-4.55, 1.76, 56.4], [-3.15, 0.55, 54.86], [-4.55, 1.76, 53.31], [-4.2, 3.57, 50.28], [-2.8, 2.36, 48.73], [-4.2, 3.57, 47.18], [-2.8, 2.36, 44.08], [-4.55, 1.75, 42.53], [-2.8, 2.36, 40.98], [-4.56, 1.75, 37.91], [-3.15, 0.55, 36.38], [-4.56, 1.74, 34.84]], "largest_force_eV_per_A": 0.032}, "notes_on_the_results": {"warnings": ["The joined cell has next to no gap in r²SCAN, so the offsets depend on how the states there are filled."]}, "run_times": ["structure search with the learned potential PET-MAD and D3 (156 atoms): 500 s on 16 vCPUs (AMD EPYC).", "r²SCAN+rVV10 potentials and edges of a bulk crystal in our DFT code, 2 runs (3 to 8 atoms): 9 to 24 s each on 16 vCPUs (AMD EPYC, Intel Xeon).", "HSE06 band edges of a bulk crystal in our DFT code, 2 runs (3 to 8 atoms): 6 to 17 s each on 16 vCPUs (AMD EPYC).", "r²SCAN+rVV10 relaxation of a slab in our DFT code, 3 runs (72 to 156 atoms): 17 to 336 s each on 16 vCPUs (AMD EPYC).", "r²SCAN+rVV10 single point of a slab in our DFT code, 3 runs (72 to 156 atoms): 72 to 615 s each on 16 vCPUs (AMD EPYC)."]}